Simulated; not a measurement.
{"reaction": "Cu(acac)2 + SiH2I2 → Cu(acac)I + SiH2IOC(CH3)(CHC(CH3)(O))", "what": "Exchange of ligands in the gas: acac on Cu changes places with I on the Si of SiH2I2.", "abbreviations": {"acac": "acetylacetonate, C5H7O2"}, "about": "One reaction of two uncharged molecules in the gas. The first is a precursor for atomic layer or chemical vapour deposition, a fragment of one or the product of its earlier exchanges, and the other a co-reactant, etchant, by-product or radical that it may meet. Such reactions run where doses overlap, and are only analogues of those on a surface. The reaction was listed by rule, so the same pair may react faster in another way, and its molecules may never have been made. Each is taken as a monomer, though some, such as BH3 and many of Al's, dimerise. Formulas show which atoms are joined, and no multiple bonds.", "method": {"program": "PySCF 2.15.1, in Gaussian basis sets with density fitting. Elements beyond Kr have scalar-relativistic core potentials, and lighter ones no relativity.", "search": "The learned potential OrbMol-v2 searched each molecule's shapes, conformers and spins. It sought the path from random guesses with the bonds half made, and by drawing the free molecules together, and followed each saddle down on both sides. Isomers of one complex are taken to interconvert freely.", "structures": "The lowest few forms of each molecule and the lowest path's saddles were relaxed in ωB97X-D3(BJ), in def2-TZVP with def2-SVP on C and H. So were that path's intermediates, and the reactants' complex and the deepest one where the potential binds them by over 34 kJ/mol, in one whole spin. That functional also gave the harmonic vibrations (by finite differences), the dipoles, the Mayer bond orders and the Hirshfeld charges, whose free atoms are spherical, spin-restricted Hartree–Fock ones.", "energies": "Single points on those structures in def2-TZVPD, with no counterpoise correction. ωB97M-V is the main method, and each molecule has the spin that is lowest in it. Open shells are unrestricted, and so is a singlet saddle, pair's complex or molecule with a partly filled d shell, where ωB97X-D3(BJ) finds that lower. Those states were tested for stability only in that functional, from which the others start. The d⁰ molecules of Cr, Ru and Os were tested too, unless a doubt says otherwise, but are taken as open shells only where all four functionals prefer that by 8 kJ/mol or more, since exact exchange favours it. Other singlet molecules are restricted and untested. r²SCAN has no exact exchange, and usually puts barriers too low. Spin–orbit coupling is left out, but for the levels of free O, OH and halogen atoms, which are from separate first-order PBE0 runs in our DFT code.", "thermal_terms": "Ideal gases at 1 bar, of rigid rotors with unscaled harmonic vibrations, each in one conformer. The entropy of modes under about 100 cm⁻¹ is damped by Grimme's formula. All the methods share these terms.", "rates": "Transition-state theory from the free reactants over each saddle, with Eckart's tunnelling. That is in series with their meeting, as hard spheres 5 Å across, and with the products' parting, by detailed balance with such a meeting (or for a single product, with its falling apart at kT/h). They're forward rates, in the limit of high pressure, with any complex in a steady state. An error of 10 kJ/mol changes one eightfold at 300 °C. The shared entropies' error can be tenfold too, and isn't in the spread."}, "known_errors": ["Against measurements on small molecules, ωB97M-V missed three of our five marks. Its reaction enthalpies are off by 7 kJ/mol on average (8%) in 27 cases with no transition metal, which passed, and by 20 (24%) in 14 with one, which missed. Its 16 rates of abstraction are off threefold on average, which passed. Its 12 other rates are off twentyfold, and their changes between like cases by 106%, which missed. The worst are its only two of transition metals: Ti(NMe2)4 with NH3 is ten million times too slow, for no known reason, and Fe(CO)4 with H2, which changes spin, 20,000 times too fast. Its 20 activation energies are off by 7 kJ/mol (42%), which missed. In that order CCSD(T), which lacks that Ti case, is off by 6%, 16%, elevenfold, eightfold and 21%. Four more cases have no calculated rate. Nearly all the rates are of silanes and germanes, and none is of Mo, W, Ru, Rh or Ir, nor of an exchange between centres, a silylation, an addition to an oxo or a transfer of O.", "In 47 random cases with a rate, most of them small, a separate search from other random starts gave one over ten times higher in 1 (2%), by 300,000 times, and over ten times lower in 2.", "DFT refines only the potential's lowest saddle for a stage, unless that fails. "], "molecules": {"Cu(acac)2": {"spin": "doublet", "reacting_bonds": ["Cu–O 1.92 Å, order 0.58; summed over that group's 2 donor atoms, 1.16"], "charges_e": ["Cu +0.65"], "dipole_D": 0.0, "symmetry_number": 4}, "SiH2I2": {"spin": "singlet", "reacting_bonds": ["Si–I 2.41 Å, order 1.18"], "charges_e": ["Si +0.24"], "dipole_D": 0.84, "symmetry_number": 2}, "Cu(acac)I": {"spin": "doublet", "reacting_bonds": ["Cu–I 2.40 Å, order 1.16"], "charges_e": ["Cu +0.54"], "dipole_D": 6.38, "symmetry_number": 2}, "SiH2IOC(CH3)(CHC(CH3)(O))": {"spin": "singlet", "reacting_bonds": ["Si–O 1.72 Å, order 0.88; summed over that group's 2 donor atoms, 1.44"], "charges_e": ["Si +0.33"], "dipole_D": 8.19, "symmetry_number": 1}}, "reaction_enthalpy_at_298_K_kJ_mol": {"ωB97M-V": -7.6, "PW6B95-D3(BJ)": -11.4, "PBE0-D3(BJ)": -8.1, "r²SCAN-D4": -11.8, "range": "4.2 kJ/mol, 43% of their mean size", "signs": "agree"}, "of_which_zero_point_kJ_mol": 3.2, "reaction_entropy_at_298_K_J_mol_K": 18.7, "ωB97M-V_reaction_free_energy_at_1_bar_kJ_mol": {"100 °C": -14.6, "200 °C": -16.4, "300 °C": -18.1, "400 °C": -19.9}, "paths": [{"whole_spin": "doublet", "tries": 176, "path": "The lowest found. A lower one may exist.", "stages": [{"saddle_between": "the reactants' complex and an intermediate with both the old and the new bonds, by descents in DFT", "imaginary_mode_cm-1": "81i", "enthalpy_over_the_free_reactants_at_298_K_kJ_mol": {"ωB97M-V": 26.2, "PW6B95-D3(BJ)": 21.1, "PBE0-D3(BJ)": 28.3, "r²SCAN-D4": 34.6, "range": "13.5 kJ/mol, 49% of their mean size", "signs": "agree"}, "of_which_zero_point_kJ_mol": 3.7, "entropy_at_298_K_J_mol_K": -191.3, "parting": ["Cu–O 1.92 Å, order 0.61; summed over that group's 2 donor atoms, 1.08", "Si–I 2.50 Å, order 1.04"], "forming": ["Cu–I 3.14 Å, order 0.12", "Si–O 2.61 Å, order 0.10"], "charge_on_the_first_reactants_atoms_e": 0.14, "spin_on_them": 1.0, "structure_Å": "Cu 0.00 0.00 0.00; C 1.31 -0.34 4.00; H 0.77 0.53 4.39; H 1.30 -1.15 4.74; H 2.35 -0.03 3.82; C 0.70 -0.75 2.68; O 0.70 0.14 1.79; C 0.17 -2.05 2.53; H 0.22 -2.73 3.39; C -0.44 -2.52 1.37; C -1.05 -3.90 1.34; H -0.76 -4.50 2.21; H -0.76 -4.41 0.41; H -2.14 -3.79 1.33; O -0.54 -1.85 0.28; C -1.21 0.39 -4.05; H -2.31 0.37 -3.91; H -0.91 -0.62 -4.36; H -0.97 1.11 -4.85; C -0.56 0.75 -2.75; O -0.61 -0.16 -1.84; C 0.02 2.01 -2.58; H 0.02 2.69 -3.43; C 0.58 2.46 -1.36; C 1.16 3.85 -1.29; H 0.63 4.41 -0.50; H 1.08 4.39 -2.24; H 2.21 3.78 -0.98; O 0.64 1.79 -0.29; I -0.55 -3.26 -2.57; Si -2.41 -2.03 -1.54; H -3.09 -3.14 -0.85; H -3.15 -1.63 -2.75; I -3.14 -0.17 -0.04"}], "lowest_complexes_found": [{"what": "the products' complex", "enthalpy_over_the_free_reactants_at_298_K_kJ_mol": {"ωB97M-V": -77.3, "PW6B95-D3(BJ)": -81.0, "PBE0-D3(BJ)": -75.4, "r²SCAN-D4": -71.0, "range": "10.0 kJ/mol, 13% of their mean size", "signs": "agree"}, "entropy_at_298_K_J_mol_K": -176.2, "parting": ["Cu–O 3.44 Å, order 0.00", "Si–I 3.77 Å, order 0.06"], "forming": ["Cu–I 2.52 Å, order 0.83", "Si–O 1.72 Å, order 0.89; summed over that group's 2 donor atoms, 1.60"], "other_bonds_between_the_two": ["Cu–I 2.60 Å, order 0.63"], "charge_on_the_first_reactants_atoms_e": 0.32, "spin_on_them": 0.77}, {"what": "the reactants' complex", "enthalpy_over_the_free_reactants_at_298_K_kJ_mol": {"ωB97M-V": -29.0, "PW6B95-D3(BJ)": -29.0, "PBE0-D3(BJ)": -27.2, "r²SCAN-D4": -24.0, "range": "5.0 kJ/mol, 18% of their mean size", "signs": "agree"}, "entropy_at_298_K_J_mol_K": -162.3, "parting": ["Cu–O 1.93 Å, order 0.58; summed over that group's 2 donor atoms, 1.11", "Si–I 2.42 Å, order 1.12"], "forming": ["Cu–I 3.07 Å, order 0.13", "Si–O 3.07 Å, order 0.04"], "charge_on_the_first_reactants_atoms_e": -0.01, "spin_on_them": 1.0}]}], "rates": {"°C": [100, 200, 300, 400], "log10_rate_constant_cm3_per_molecule_and_s": {"ωB97M-V": [-20.2, -19.3, -18.8, -18.3], "PW6B95-D3(BJ)": [-19.5, -18.8, -18.3, -17.9], "PBE0-D3(BJ)": [-20.5, -19.6, -18.9, -18.5], "r²SCAN-D4": [-21.4, -20.3, -19.5, -19.0], "range": [1.9, 1.5, 1.2, 1.1]}, "ωB97M-V_log10_chance_per_collision": [-10.5, -9.7, -9.1, -8.7], "ωB97M-V_limited_at_300_°C_by": "a saddle", "ωB97M-V_tunnelling_factor_at_the_highest_saddle": [1.0, 1.0, 1.0, 1.0]}, "doubts": ["Some of these results are doubtful; see the notes after them."], "notes_on_the_results": {"doubts": ["In DFT the doublet path stops at an intermediate, and the rest of the way wasn't followed, so a higher saddle may have been missed."]}, "run_times": ["search over shapes, conformers and spins, with the learned potential OrbMol-v2 (29 atoms): 70 s on 16 vCPUs (Intel Xeon).", "ωB97X-D3(BJ) relaxations and vibrations, and single points in four functionals, in PySCF (29 atoms): 5,651 s on 16 vCPUs (AMD EPYC).", "search over shapes, conformers and spins, with the learned potential OrbMol-v2, 3 runs (5 to 18 atoms): 13 to 67 s each on 4 vCPUs (AMD EPYC, Intel Xeon).", "ωB97X-D3(BJ) relaxations and vibrations, and single points in four functionals, in PySCF (5 atoms): 118 s on 4 vCPUs (AMD EPYC).", "ωB97X-D3(BJ) relaxations and vibrations, and single points in four functionals, in PySCF, 2 runs (16 to 18 atoms): 1,119 to 2,967 s each on 8 vCPUs (AMD EPYC, Intel Xeon).", "search for a reaction's path, with the learned potential OrbMol-v2, 2 runs (34 atoms): 1,500 to 3,469 s each on 16 vCPUs (AMD EPYC, Intel Xeon).", "ωB97X-D3(BJ) saddle search and vibrations, and single points in four functionals, in PySCF (34 atoms): 43,073 s on 32 vCPUs (AMD EPYC).", "ωB97X-D3(BJ) relaxation of a complex, its vibrations, and single points in four functionals, in PySCF, 2 runs (34 atoms): 14,541 to 16,718 s each on 32 vCPUs (AMD EPYC)."]}